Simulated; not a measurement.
{"series": "Ordered monolayers: R = 11-hydroxyundecyl; bare RuAl(110); 5.32 molecules per nm²", "what_changes": "the head", "about": "These values are gathered from the members' own records, and the series may have further members that aren't given here. A pair of members is compared in the methods that have both. The methods disagree on it if two put it in opposite orders, each by more than any stated margin, and it's otherwise too close to tell if one is within that margin. Signs are counted likewise. A percentage is null where the mean size is within the margin. Agreement between methods doesn't show that they're right.", "quantities": [{"quantity": "the energy of the equation, per molecule, in eV", "methods_and_checks": ["Plane-wave PAW DFT in VASP 6.6.1, at 0 K with no vibrations. rev-vdW-DF2 relaxed the structures, and r²SCAN+rVV10, optB88-vdW and BEEF-vdW are single points on those. These calculations missed our marks against measured monolayers, as their changes of work function are off by 69 to 87%, mostly too negative, and their energies are unchecked. A second, harder search of 55 random layers found a packing over 0.1 eV lower for 3 of them, by up to 0.3 eV (16%). It moved their changes of work function, which depend strongly on the packing, by about 0.14 eV (12%) on average, and by up to 1.6 eV."], "members": [{"member": "R–COOH → RCOO* + ½ H₂", "rev-vdW-DF2": -2.46, "r²SCAN+rVV10": -2.5, "optB88-vdW": -2.98, "BEEF-vdW": -1.93}, {"member": "R–SH → RS* + ½ H₂", "rev-vdW-DF2": -3.04, "r²SCAN+rVV10": -3.12, "optB88-vdW": -3.35, "BEEF-vdW": -2.44}], "agreement": {"margin": 0.1, "all methods": {"on_each_member's_sign": {"agree": 2, "disagree": 0}, "on_each_pair's_order": {"agree": 1, "disagree": 0}}, "r²SCAN+rVV10 against rev-vdW-DF2": {"on_each_member's_sign": {"agree": 2, "disagree": 0}, "on_each_pair's_order": {"agree": 1, "disagree": 0}, "mean_difference": -0.06, "mean_absolute_difference_as_percent_of_the_mean_size": 2.2, "mean_absolute_difference_in_changes_between_members_as_percent_of_their_mean_size": 6.9}, "optB88-vdW against rev-vdW-DF2": {"on_each_member's_sign": {"agree": 2, "disagree": 0}, "on_each_pair's_order": {"agree": 1, "disagree": 0}, "mean_difference": -0.415, "mean_absolute_difference_as_percent_of_the_mean_size": 15.1, "mean_absolute_difference_in_changes_between_members_as_percent_of_their_mean_size": 36.2}, "BEEF-vdW against rev-vdW-DF2": {"on_each_member's_sign": {"agree": 2, "disagree": 0}, "on_each_pair's_order": {"agree": 1, "disagree": 0}, "mean_difference": 0.565, "mean_absolute_difference_as_percent_of_the_mean_size": 20.5, "mean_absolute_difference_in_changes_between_members_as_percent_of_their_mean_size": 12.1}}}, {"quantity": "the change of work function, in eV", "methods_and_checks": ["Plane-wave PAW DFT in VASP 6.6.1, at 0 K with no vibrations. rev-vdW-DF2 relaxed the structures, and r²SCAN+rVV10, optB88-vdW and BEEF-vdW are single points on those. These calculations missed our marks against measured monolayers, as their changes of work function are off by 69 to 87%, mostly too negative, and their energies are unchecked. A second, harder search of 55 random layers found a packing over 0.1 eV lower for 3 of them, by up to 0.3 eV (16%). It moved their changes of work function, which depend strongly on the packing, by about 0.14 eV (12%) on average, and by up to 1.6 eV."], "members": [{"member": "R–COOH → RCOO* + ½ H₂", "rev-vdW-DF2": -0.79, "r²SCAN+rVV10": -0.85, "optB88-vdW": -0.74, "BEEF-vdW": -0.66}, {"member": "R–SH → RS* + ½ H₂", "rev-vdW-DF2": -0.14, "r²SCAN+rVV10": -0.16, "optB88-vdW": -0.09, "BEEF-vdW": -0.02}], "agreement": {"margin": 0.3, "all methods": {"on_each_member's_sign": {"agree": 1, "disagree": 0, "too_close_to_tell": 1}, "on_each_pair's_order": {"agree": 1, "disagree": 0}}, "r²SCAN+rVV10 against rev-vdW-DF2": {"on_each_member's_sign": {"agree": 1, "disagree": 0, "too_close_to_tell": 1}, "on_each_pair's_order": {"agree": 1, "disagree": 0}, "mean_difference": -0.04, "mean_absolute_difference_as_percent_of_the_mean_size": 8.6, "mean_absolute_difference_in_changes_between_members_as_percent_of_their_mean_size": 6.2}, "optB88-vdW against rev-vdW-DF2": {"on_each_member's_sign": {"agree": 1, "disagree": 0, "too_close_to_tell": 1}, "on_each_pair's_order": {"agree": 1, "disagree": 0}, "mean_difference": 0.05, "mean_absolute_difference_as_percent_of_the_mean_size": 10.8, "mean_absolute_difference_in_changes_between_members_as_percent_of_their_mean_size": 0.0}, "BEEF-vdW against rev-vdW-DF2": {"on_each_member's_sign": {"agree": 1, "disagree": 0, "too_close_to_tell": 1}, "on_each_pair's_order": {"agree": 1, "disagree": 0}, "mean_difference": 0.125, "mean_absolute_difference_as_percent_of_the_mean_size": 26.9, "mean_absolute_difference_in_changes_between_members_as_percent_of_their_mean_size": 1.5}}}]}